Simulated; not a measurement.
{"material": "R-3 NiTiO₃(0001) on P-42₁m BaSe₃(100)", "family": "junctions of semiconductors and insulators", "design": {"substrate": "BaSe3", "film": "NiTiO3", "fit": 1}, "method": "One abrupt interface between two stoichiometric slabs in vacuum, at 0 K, with the film strained to the substrate. Indices are on the axes of each space group's standard setting. Each crystal was relaxed beforehand in r²SCAN+rVV10 in VASP. The learned potential PET-MAD ranked its faces and endings, and with D3 chose the arrangement, and but for magnetic metals and some other magnets set the film's thinning and inner displacements and each slab's far face, which DFT holds as they are. r²SCAN+rVV10 in our DFT code (PAW, 480 eV, dipole correction) relaxed up to 6 Å on each side of the interface, and the same atoms of each slab alone, for up to three pairs of endings. The values are those of the pair with the highest work of separation less the cost of its two cuts, which is the potential's less what the bare slabs gain in DFT. Band edges are those of the unstrained bulk crystals in HSE06, plus any spin–orbit shift from r²SCAN in VASP, lined up by the atoms' potentials in each slab's middle, and followed to the interface along any field there.", "check_against_measurements": {"summary": "The valence offsets were compared with published measurements on 103 pairs, whatever face was measured, and the conduction offsets on 40, many of them derived from measured gaps. They were 0.91 and 0.93 eV off (root mean square). Half of the valence offsets were within 0.38 eV, but 19 missed by over 1 eV, and the worst by 3.9 eV. Sorted afterwards, those with a face that is said to be made neutral by a partly filled plane, or with a warning of a field, did no better than predicting no change, and those with a gap of over 6 eV were about 1.2 eV off. The work and the dipole are unchecked. About a fifth of the library was added after this comparison: most of its magnets, ordered alloys and semimetals, every crystal of over 24 atoms, and those with Pr, Nd or a noble gas.", "properties": {"valence offset": {"bar": "missed, with a mean error in a change of 0.92 eV, against a bar of 0.35 and 1.76 for predicting no change", "least_change_taken_as_resolved": "0.95 eV"}, "conduction offset": {"bar": "missed, with a mean error in a change of 0.70 eV, against a bar of 0.35 and 1.42 for predicting no change", "least_change_taken_as_resolved": "0.95 eV"}}}, "known_limit": "Our DFT code often warns that a k-mesh, which is shifted off Γ, lacks the crystal's symmetry. For 107 bulk crystals with that warning, the HSE06 gaps were within 0.1 eV of VASP's. Its effect on the slabs is untested.", "warnings": ["HSE06 can miss a magnet's gap by over 1 eV. It makes those of iron(III)'s and chromium(III)'s oxides too wide, and those of manganese(II)'s compounds too narrow.", "Nothing tests how far the two crystals would react in time, or whether this interface could be grown. Other faces, endings or oxygen contents can give very different values."], "substrate": {"formula": "BaSe3", "space_group": "P-42_1m", "lattice_lengths_A": [7.308, 7.308, 4.229], "face": "(100)", "cells_in_the_ending": 1, "outer_planes_before_relaxing": "Se, BaSe at 1.4 Å, Se at 2.8 Å", "on_the_relaxed_bare_face": "each element's outermost atom lies at a depth of 0.0 Å for Se and 1.7 Å for Ba", "hse06_gap_eV": 1.86, "r2scan_rvv10_gap_without_spin_orbit_coupling_eV": 1.33, "spin_orbit_coupling_included": true, "bare_ionisation_energy_eV": 6.0, "bare_electron_affinity_eV": 4.14}, "film": {"formula": "NiTiO3", "space_group": "R-3", "lattice_lengths_A": [5.018, 5.018, 13.658], "face": "(0001)", "cells_in_the_ending": 1, "outer_planes_before_relaxing": "Ni, O₃ at 0.9 Å, Ti at 1.7 Å, Ti at 2.4 Å", "on_the_relaxed_bare_face": "each element's outermost atom lies at a depth of 0.0 Å for Ni, 0.5 Å for O and 1.4 Å for Ti", "note": "The lattice lengths are the unstrained crystal's, and the bare levels the strained film's.", "hse06_gap_eV": 4.17, "r2scan_rvv10_gap_without_spin_orbit_coupling_eV": 2.34, "spin_orbit_coupling_included": false, "bare_ionisation_energy_eV": 6.28, "bare_electron_affinity_eV": 2.12}, "fit": "3 cells of NiTiO₃(0001) on 2 of BaSe₃(100), with [10-10] along [01-1], in 61.8 Å² and 176 atoms; the film is strained by −2.7% and −2.9% in the plane and +2.2% along its normal", "values": {"valence_offset_eV": 0.15, "conduction_offset_eV": 2.46, "work_of_separation_J_per_m2": 0.5, "shortest_distance_across_A": 2.48, "interface_dipole_eV": 0.43, "alignment": "between types I and II, as the two valence edges are nearly level"}, "standard_errors": {}, "definitions": {"valence_offset_eV": "The film's valence edge less the substrate's.", "conduction_offset_eV": "The film's conduction edge less the substrate's.", "work_of_separation_J_per_m2": "The energy to part the interface into two relaxed slabs, with the film still strained.", "shortest_distance_across_A": "The shortest distance between an atom of the substrate and one of the film.", "interface_dipole_eV": "How far joining raises the film's levels against the substrate's, from where a common vacuum level puts them."}, "search": ["the learned potential PET-MAD, with D3's dispersion, relaxed 32 placings, and has a work of separation of 0.56 J/m² for this one", "BaSe₃ ends, before relaxing and in one cell of its face, in Se, BaSe at 1.4 Å, Se at 2.8 Å", "NiTiO₃ ends, before relaxing and in one cell of its face, in Ni, O₃ at 0.9 Å, Ti at 1.7 Å, Ti at 2.4 Å", "the potential has no spin, and was given Mg in place of Ni"], "other_endings": [], "bonding": "shortest distance across 2.48 Å (Ni–Se, the film's atom first); contacts within 1.17 times their covalent radii and 0.7 Å of both atoms' shortest: Ni–Se 3.2 per nm² at 2.48 Å", "magnetism": ["bulk NiTiO₃ is antiferromagnetic, with 1.6 µB on Ni, which came lowest from 8 collinear starts in VASP's r²SCAN before it was relaxed, by 3 meV for each magnetic atom; longer and non-collinear orders weren't tried, and the real crystal's may differ", "in our DFT code's spheres, which differ from VASP's, its magnetic atoms nearest the interface have 1.5 µB on Ni, against 1.5 µB on Ni at the bare face; inside the slab they have 1.6 µB on Ni", "NiTiO₃'s cells are counted as magnetic ones, and its slab's moments needn't cancel", "with spins started as in the bulk, the joined cell has 0.0 µB, and its parts 0.0"], "moments_of_the_structures_atoms_bohr_magnetons": [0.0, -0.0, 0.0, -0.0, -0.0, 0.0, -0.0, -0.0, -0.0, 0.0, -0.0, 0.0, 0.0, 0.0, -0.0, -0.0, -0.0, 0.0, -0.0, 0.0, -0.0, -0.0, -0.0, 0.0, -0.01, 0.0, -0.02, 0.01, 0.0, 0.0, -0.0, -0.0, -0.0, -0.0, -0.0, -0.0, -0.0, -0.0, -0.0, -0.0, 0.0, 0.0, 0.0, 0.0, -0.0, -0.0, -0.0, 0.0, 0.0, 0.0, -0.0, 0.0, 0.0, 0.0, 0.0, 0.01, 1.52, 0.08, 0.08, 0.08, 0.01, -0.04, -0.07, -0.07, -0.07, -1.61, -1.62, -0.07, -0.07, -0.07, -0.04, 0.05, 0.07, 0.07, 0.07, 1.6, 1.61, 0.07, 0.07, 0.07, 0.05, -0.05, -0.07, -0.07, -0.07, -1.61, -1.59, -0.07, -0.07, -0.07, -0.05, 0.01, 0.09, 0.09, 0.07, 1.5, 1.52, 0.08, 0.08, 0.08, 0.01, -0.04, -0.07, -0.07, -0.07, -1.61, -1.62, -0.07, -0.07, -0.07, -0.04, 0.05, 0.07, 0.07, 0.07, 1.6, 1.6, 0.07, 0.07, 0.07, 0.05, -0.05, -0.07, -0.07, -0.07, -1.61, -1.59, -0.07, -0.07, -0.07, -0.04, 0.01, 0.07, 0.09, 0.09, 1.47, 1.52, 0.08, 0.08, 0.08, 0.01, -0.04, -0.07, -0.07, -0.07, -1.61, -1.62, -0.07, -0.07, -0.07, -0.04, 0.05, 0.07, 0.07, 0.07, 1.6, 1.6, 0.07, 0.07, 0.07, 0.05, -0.05, -0.07, -0.07, -0.07, -1.61, -1.59, -0.07, -0.07, -0.07, -0.05, 0.01, 0.09, 0.06, 0.09, 1.49], "structure": {"cell_A": [[4.229, 7.308, 0.0], [-4.229, 7.308, 0.0], [0.0, 0.0, 60.48]], "symbols": "Se Ba Se Se Se Ba Se Se Se Ba Se Se Se Ba Se Se Se Ba Se Se Se Ba Se Se Se Ba Se Se Se Ba Se Se Se Ba Se Se Se Ba Se Se Se Ba Se Se Se Ba Se Se Se Ba Se Se Se Ba Se Se Ni O O O Ti Ti O O O Ni Ni O O O Ti Ti O O O Ni Ni O O O Ti Ti O O O Ni Ni O O O Ti Ti O O O Ni Ni O O O Ti Ti O O O Ni Ni O O O Ti Ti O O O Ni Ni O O O Ti Ti O O O Ni Ni O O O Ti Ti O O O Ni Ni O O O Ti Ti O O O Ni Ni O O O Ti Ti O O O Ni Ni O O O Ti Ti O O O Ni Ni O O O Ti Ti O O O Ni", "substrate_atoms": 56, "positions_from_the_learned_potential_A": [[-2.12, 9.31, 7.89], [0.02, 0.09, 9.59], [0.78, 3.45, 9.19], [2.08, 4.96, 10.58], [-2.06, 8.77, 11.67], [0.02, 3.71, 12.99], [-0.73, 7.35, 13.07], [2.17, 5.91, 14.41], [-2.17, 9.56, 15.27], [0.0, 0.0, 16.67], [0.72, 3.65, 16.67], [2.06, 5.05, 18.07], [-2.06, 8.7, 18.92], [0.0, 3.65, 20.32], [-0.72, 7.31, 20.32], [2.17, 5.91, 21.72], [-2.17, 9.56, 22.58], [0.0, 0.0, 23.98], [0.72, 3.65, 23.98], [2.06, 5.05, 25.37], [-2.06, 8.7, 26.23], [0.02, 3.61, 27.6], [-0.73, 7.29, 27.61], [2.18, 5.85, 28.97], [-2.17, 9.68, 30.09], [0.02, 14.54, 30.99], [0.77, 3.83, 31.53], [2.21, 5.39, 32.61], [2.11, 9.31, 7.89], [0.02, 7.4, 9.59], [0.78, 10.76, 9.19], [-2.15, 4.96, 10.58], [2.17, 8.77, 11.67], [0.02, 11.02, 12.99], [3.5, 7.35, 13.07], [-2.06, 5.91, 14.41], [2.06, 9.56, 15.27], [0.0, 7.31, 16.67], [0.72, 10.96, 16.67], [-2.17, 5.05, 18.07], [2.17, 8.7, 18.92], [-0.0, 10.96, 20.32], [3.5, 7.31, 20.32], [-2.06, 5.91, 21.72], [2.06, 9.56, 22.58], [0.0, 7.31, 23.98], [0.72, 10.96, 23.98], [-2.17, 5.05, 25.37], [2.17, 8.7, 26.23], [0.01, 10.91, 27.61], [3.5, 7.28, 27.58], [-2.04, 5.84, 29.0], [2.09, 9.62, 30.02], [0.02, 7.25, 31.04], [0.77, 11.09, 31.4], [-2.14, 5.24, 32.74], [1.75, 11.17, 52.59], [-0.89, 7.89, 52.11], [-2.53, 5.67, 52.12], [0.22, 5.35, 52.11], [-1.07, 6.3, 51.23], [0.34, 13.61, 50.75], [0.21, 7.11, 49.85], [-2.41, 7.0, 49.85], [-1.0, 4.79, 49.85], [1.75, 11.17, 48.86], [-1.07, 6.3, 48.36], [0.51, 10.37, 47.39], [-1.16, 3.19, 47.39], [-2.55, 5.34, 47.39], [0.34, 3.86, 46.55], [1.76, 11.17, 45.96], [1.59, 9.54, 45.12], [-0.97, 4.54, 45.12], [0.42, 12.13, 45.12], [-1.07, 6.3, 44.15], [0.35, 13.61, 43.7], [-2.31, 5.5, 42.74], [0.25, 5.63, 42.73], [-1.14, 7.78, 42.73], [1.75, 11.17, 41.89], [-1.06, 6.3, 41.3], [-1.23, 4.67, 40.46], [0.44, 11.85, 40.46], [1.83, 9.7, 40.46], [0.35, 3.86, 39.49], [1.76, 11.18, 38.96], [-0.93, 7.93, 37.99], [-2.54, 5.63, 38.02], [0.26, 5.38, 38.04], [-1.08, 6.3, 37.09], [0.32, 13.6, 36.6], [0.19, 7.15, 35.71], [-2.43, 6.94, 35.73], [-0.96, 4.8, 35.8], [1.76, 11.22, 35.03], [-2.48, 8.74, 52.59], [-0.89, 12.76, 52.11], [1.69, 3.23, 52.12], [0.22, 10.23, 52.11], [-1.07, 11.17, 51.23], [0.34, 3.87, 50.75], [0.21, 11.99, 49.85], [1.82, 4.57, 49.85], [-1.0, 9.66, 49.85], [-2.48, 8.74, 48.86], [-1.07, 11.17, 48.36], [-3.72, 7.94, 47.39], [-1.16, 8.06, 47.39], [1.68, 2.91, 47.39], [0.34, 8.74, 46.55], [-2.47, 8.74, 45.96], [-2.64, 7.1, 45.12], [-0.97, 9.41, 45.12], [0.42, 2.39, 45.12], [-1.07, 11.17, 44.15], [0.35, 3.87, 43.7], [-2.31, 10.37, 42.74], [0.25, 10.5, 42.73], [3.09, 5.34, 42.73], [-2.48, 8.74, 41.89], [-1.06, 11.17, 41.3], [-1.23, 9.54, 40.46], [0.44, 2.11, 40.46], [-2.4, 7.26, 40.46], [0.34, 8.74, 39.46], [-2.48, 8.73, 38.97], [-0.92, 12.8, 38.02], [1.69, 3.17, 38.04], [0.28, 10.24, 38.03], [-1.06, 11.17, 37.12], [0.34, 3.88, 36.66], [0.2, 12.0, 35.78], [1.81, 4.52, 35.84], [-0.94, 9.69, 35.74], [-2.47, 8.76, 35.28], [1.75, 6.3, 52.59], [-0.89, 3.01, 52.11], [1.69, 8.1, 52.12], [0.22, 0.48, 52.11], [3.16, 8.74, 51.23], [0.34, 8.74, 50.75], [0.21, 2.24, 49.85], [1.82, 9.44, 49.85], [3.23, 7.22, 49.85], [1.75, 6.3, 48.86], [3.16, 8.74, 48.36], [0.51, 5.5, 47.39], [3.07, 5.63, 47.39], [1.68, 7.78, 47.39], [0.34, 13.61, 46.55], [1.76, 6.3, 45.96], [1.59, 4.67, 45.12], [3.26, 6.98, 45.12], [0.42, 7.26, 45.12], [3.16, 8.74, 44.15], [0.35, 8.74, 43.7], [1.92, 7.94, 42.74], [0.25, 0.76, 42.73], [-1.14, 2.91, 42.73], [1.75, 6.3, 41.89], [3.16, 8.74, 41.3], [3.0, 7.1, 40.46], [0.44, 6.98, 40.46], [1.83, 4.82, 40.46], [0.34, 13.61, 39.47], [1.75, 6.31, 38.96], [-0.92, 3.03, 38.03], [1.69, 8.04, 37.98], [0.27, 0.51, 37.99], [3.16, 8.75, 37.07], [0.37, 8.74, 36.59], [0.16, 2.29, 35.75], [1.81, 9.45, 35.73], [3.26, 7.22, 35.7], [1.74, 6.25, 35.09]], "relaxed_positions_A": [[-2.12, 9.31, 7.89], [0.02, 0.09, 9.59], [0.78, 3.45, 9.19], [2.08, 4.96, 10.58], [-2.06, 8.77, 11.67], [0.02, 3.71, 12.99], [-0.73, 7.35, 13.07], [2.17, 5.91, 14.41], [-2.17, 9.56, 15.27], [0.0, 0.0, 16.67], [0.72, 3.65, 16.67], [2.06, 5.05, 18.07], [-2.06, 8.7, 18.92], [0.0, 3.65, 20.32], [-0.72, 7.31, 20.32], [2.17, 5.91, 21.72], [-2.17, 9.56, 22.58], [0.0, 0.0, 23.98], [0.72, 3.65, 23.98], [2.06, 5.05, 25.37], [-2.06, 8.7, 26.23], [-0.0, 3.63, 27.7], [-0.73, 7.31, 27.63], [2.18, 5.93, 29.04], [-2.18, 9.68, 30.05], [0.02, 14.62, 31.19], [0.76, 3.85, 31.48], [2.1, 5.41, 32.73], [2.11, 9.31, 7.89], [0.02, 7.4, 9.59], [0.78, 10.76, 9.19], [-2.15, 4.96, 10.58], [2.17, 8.77, 11.67], [0.02, 11.02, 12.99], [3.5, 7.35, 13.07], [-2.06, 5.91, 14.41], [2.06, 9.56, 15.27], [0.0, 7.31, 16.67], [0.72, 10.96, 16.67], [-2.17, 5.05, 18.07], [2.17, 8.7, 18.92], [0.0, 10.96, 20.32], [3.5, 7.31, 20.32], [-2.06, 5.91, 21.72], [2.06, 9.56, 22.58], [0.0, 7.31, 23.98], [0.72, 10.96, 23.98], [-2.17, 5.05, 25.37], [2.17, 8.7, 26.23], [-0.0, 10.94, 27.68], [3.51, 7.31, 27.62], [-2.07, 5.92, 29.05], [2.05, 9.66, 30.06], [-0.01, 7.31, 31.19], [0.72, 11.14, 31.44], [-2.19, 5.2, 32.86], [1.76, 11.16, 52.48], [-0.88, 7.87, 52.0], [-2.52, 5.66, 52.0], [0.23, 5.34, 52.0], [-1.06, 6.29, 51.12], [0.35, 13.6, 50.63], [0.22, 7.1, 49.74], [-2.4, 6.99, 49.74], [-0.99, 4.77, 49.73], [1.76, 11.16, 48.75], [-1.06, 6.29, 48.25], [0.52, 10.36, 47.28], [-1.15, 3.18, 47.28], [-2.54, 5.33, 47.28], [0.35, 3.85, 46.44], [1.77, 11.16, 45.85], [1.6, 9.52, 45.0], [-0.96, 4.53, 45.0], [0.43, 12.12, 45.01], [-1.06, 6.29, 44.04], [0.36, 13.6, 43.59], [-2.3, 5.49, 42.62], [0.26, 5.61, 42.62], [-1.13, 7.77, 42.62], [1.76, 11.16, 41.78], [-1.05, 6.29, 41.19], [-1.22, 4.65, 40.35], [0.45, 11.84, 40.35], [1.84, 9.68, 40.35], [0.35, 3.85, 39.37], [1.76, 11.16, 38.94], [-0.94, 7.93, 37.91], [-2.53, 5.59, 37.94], [0.29, 5.38, 37.96], [-1.05, 6.28, 37.04], [0.35, 13.58, 36.54], [0.26, 7.11, 35.66], [-2.41, 6.98, 35.65], [-0.99, 4.77, 35.74], [1.78, 11.19, 34.94], [-2.47, 8.72, 52.48], [-0.88, 12.74, 52.0], [1.7, 3.22, 52.0], [0.23, 10.21, 52.0], [-1.06, 11.16, 51.12], [0.35, 3.85, 50.63], [0.22, 11.97, 49.74], [1.83, 4.55, 49.74], [-0.99, 9.65, 49.73], [-2.47, 8.73, 48.75], [-1.06, 11.16, 48.25], [-3.71, 7.92, 47.28], [-1.15, 8.05, 47.28], [1.69, 2.9, 47.28], [0.35, 8.72, 46.44], [-2.46, 8.72, 45.85], [-2.63, 7.09, 45.0], [-0.96, 9.4, 45.0], [0.43, 2.37, 45.01], [-1.06, 11.16, 44.04], [0.36, 3.85, 43.59], [-2.3, 10.36, 42.62], [0.26, 10.49, 42.62], [3.1, 5.33, 42.62], [-2.47, 8.72, 41.78], [-1.05, 11.16, 41.19], [-1.22, 9.52, 40.35], [0.45, 2.09, 40.35], [-2.39, 7.25, 40.35], [0.35, 8.72, 39.35], [-2.46, 8.72, 38.94], [-0.93, 12.8, 37.95], [1.69, 3.13, 37.96], [0.31, 10.23, 37.95], [-1.05, 11.16, 37.08], [0.34, 3.85, 36.59], [0.24, 11.96, 35.72], [1.83, 4.55, 35.78], [-0.98, 9.66, 35.67], [-2.47, 8.75, 35.22], [1.76, 6.29, 52.48], [-0.88, 3.0, 52.0], [1.7, 8.09, 52.0], [0.23, 0.47, 52.0], [3.17, 8.72, 51.12], [0.35, 8.72, 50.63], [0.22, 2.23, 49.74], [1.83, 9.42, 49.74], [3.24, 7.21, 49.73], [1.76, 6.29, 48.75], [3.17, 8.72, 48.25], [0.52, 5.49, 47.28], [3.08, 5.61, 47.28], [1.69, 7.77, 47.28], [0.35, 13.6, 46.44], [1.77, 6.29, 45.85], [1.6, 4.65, 45.0], [3.27, 6.97, 45.0], [0.43, 7.25, 45.01], [3.17, 8.73, 44.04], [0.36, 8.72, 43.59], [1.93, 7.92, 42.62], [0.26, 0.74, 42.62], [-1.13, 2.9, 42.62], [1.76, 6.29, 41.78], [3.17, 8.72, 41.19], [3.01, 7.09, 40.35], [0.45, 6.97, 40.35], [1.84, 4.81, 40.35], [0.36, 13.6, 39.36], [1.76, 6.29, 38.94], [-0.93, 3.04, 37.96], [1.69, 8.01, 37.93], [0.3, 0.5, 37.92], [3.16, 8.72, 37.05], [0.37, 8.73, 36.53], [0.2, 2.24, 35.67], [1.82, 9.48, 35.71], [3.21, 7.2, 35.68], [1.77, 6.23, 35.05]], "largest_force_eV_per_A": 0.067}, "notes_on_the_results": {"warnings": ["In the slab of NiTiO₃, the elements' potentials have shifted from the bulk's by amounts that differ by 0.37 eV, and their mean places its edges."]}, "run_times": ["structure search with the learned potential PET-MAD and D3 (176 atoms): 303 s on 16 vCPUs (AMD EPYC).", "r²SCAN+rVV10 potentials and edges of a bulk crystal in our DFT code, 2 runs (8 to 20 atoms): 6 to 50 s each on 16 vCPUs (AMD EPYC, Intel Xeon).", "HSE06 band edges of a bulk crystal in our DFT code (8 atoms): 23 s on 16 vCPUs (AMD EPYC).", "HSE06 band edges of a bulk crystal in our DFT code (20 atoms): 26 s on 60 vCPUs (Intel Xeon).", "r²SCAN+rVV10 relaxation of a slab in our DFT code, 3 runs (56 to 176 atoms): 24 to 1,980 s each on 16 vCPUs (AMD EPYC).", "r²SCAN+rVV10 single point of a slab in our DFT code (176 atoms): 580 s on 60 vCPUs (AMD EPYC).", "r²SCAN+rVV10 single point of a slab in our DFT code, 2 runs (56 to 120 atoms): 64 to 266 s each on 16 vCPUs (AMD EPYC, Intel Xeon)."]}